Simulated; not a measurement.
{"formula": "IrPdSi", "space_group": "Pnma", "property": "Bader charges", "method": {"name": "r²SCAN, with Bader's analysis of the density", "program": "our DFT code", "known_error": "In our tests on over 100 crystals, our DFT code's and VASP's mean charges of an element differed by 0.01 e in the median, and by about 0.3 e at most, in perchlorates, where our DFT code's match a calculation with all the electrons."}, "notes": ["A Bader charge is not an oxidation state: in a salt it's usually smaller, and in an alloy it also counts how the atoms share the space.", "Our own script averages the atoms' charges, and gives any maximum of the density on a bond between two like atoms of a non-metal or metalloid to those atoms.", "Electrons between the atoms, as in an electride, count as an atom's unless the density has a maximum there.", "The values leave out spin–orbit coupling."], "structure": {"cell": {"a": 6.117, "b": 3.894, "c": 7.124}, "sites": [["Ir", "4c", 0.1494, 0.25, 0.0684], ["Pd", "4c", 0.0373, 0.25, 0.6669], ["Si", "4c", 0.2646, 0.25, 0.381]], "relaxed_in": "r²SCAN", "starting_structure": "a guess, made by putting other elements into another crystal's structure, and relaxing or resizing it with learned potentials"}, "values": {"mean_charges_e": {"Ir": -1.39, "Pd": -0.12, "Si": 1.51}, "mean_basin_volumes_Å3": {"Ir": 19.0, "Pd": 15.3, "Si": 8.1}}, "ground_state": {"method": "r²SCAN", "program": "our DFT code", "energy_above_hull_meV_per_atom": 21, "magnetic_order": "none"}, "run_times": {"this_property": ["Our DFT code, r²SCAN single point with Bader charges (12 atoms, 540 k-points): 18 s on 16 vCPUs (AMD EPYC)."]}}